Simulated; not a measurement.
{"formula": "In2S", "space_group": "P31m", "property": "Bader charges", "method": {"name": "r²SCAN+rVV10, with Bader's analysis of the density", "program": "our DFT code", "known_error": "In our tests on over 100 crystals, our DFT code's and VASP's mean charges of an element differed by 0.01 e in the median, and by about 0.3 e at most, in perchlorates, where our DFT code's match a calculation with all the electrons."}, "notes": ["A Bader charge is not an oxidation state: in a salt it's usually smaller, and in an alloy it also counts how the atoms share the space.", "Our own script averages the atoms' charges, and gives any maximum of the density on a bond between two like atoms of a non-metal or metalloid to those atoms.", "Electrons between the atoms, as in an electride, count as an atom's unless the density has a maximum there."], "structure": {"cell": {"a": 6.62, "c": 5.867}, "sites": [["In", "3c", 0.2916, 0, 0], ["In", "3c", 0.6303, 0, 0.4122], ["S", "1a", 0, 0, 0.5993], ["S", "2b", "1/3", "2/3", 0.7488]], "relaxed_in": "r²SCAN+rVV10", "starting_structure": "a guess, made by putting other elements into another crystal's structure, and relaxing or resizing it with learned potentials"}, "values": {"mean_charges_e": {"In": 0.54, "S": -1.07}, "mean_basin_volumes_Å3": {"In": 24.2, "S": 25.7}}, "ground_state": {"method": "r²SCAN+rVV10", "program": "our DFT code", "energy_above_hull_meV_per_atom": 79, "magnetic_order": "none"}, "notes_on_the_results": {"notes": ["The remaining notes are on the crystal's structure and ground state.", "The crystal's relaxation began in space group P3 with 9 atoms in the primitive cell, and ended within 0.03 Å of the higher symmetry of space group P31m."]}, "run_times": {"this_property": ["Our DFT code, r²SCAN+rVV10 single point with Bader charges (9 atoms, 486 k-points): 11 s on 16 vCPUs (AMD EPYC)."]}}